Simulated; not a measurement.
{"material": "Pm-3m TmAu(110) on F-43m CdS(110)", "family": "metals on semiconductors and insulators", "design": {"substrate": "CdS F-43m", "film": "TmAu", "fit": 1}, "method": "One abrupt interface between two stoichiometric slabs in vacuum, at 0 K, with the film strained to the substrate. Indices are on the axes of each space group's standard setting. Each crystal was relaxed beforehand in r²SCAN+rVV10 in VASP. The learned potential PET-MAD ranked its faces and endings, and with D3 chose the arrangement, and but for magnetic metals and some other magnets set the film's thinning and inner displacements and each slab's far face, which DFT holds as they are. r²SCAN+rVV10 in our DFT code (PAW, 480 eV, dipole correction) relaxed up to 6 Å on each side of the interface, and the same atoms of each slab alone, for up to three pairs of endings. The values are those of the pair with the highest work of separation less the cost of its two cuts, which is the potential's less what the bare slabs gain in DFT. Band edges are those of the unstrained bulk crystals in HSE06, plus any spin–orbit shift from r²SCAN in VASP, lined up by the atoms' potentials in each slab's middle, and followed to the interface along any field there.", "check_against_measurements": {"summary": "The barriers were compared with published measurements on 249 pairs, whatever face was measured and with a pair's two barriers related by its measured gap, and were 0.45 eV off for electrons and 0.53 for holes (root mean square), with the largest misses on wide gaps. Their differences between two substrates under one metal beat predicting none, though for electrons only narrowly without the gaps of over 5 eV, but those between two metals on one substrate didn't: they were 0.44 eV off against 0.38, though 70% of those measured at 0.2 eV or more had the right sign. The works were compared with those of 62 pairs, mostly from liquid drops on ceramics or glass and then raised by 28% (the median by which the solid metals' calculated surface energies exceed their liquids' measured surface tensions), and were 0.76 J/m² too high on average, most of all on nitrides, SiC and diamond, and their differences were worse than predicting none (1.04 against 0.54 J/m²). The dipole is unchecked. Where two metals' barriers were calculated to differ by 0.65 eV or more, the measured difference was typically a third of that, so a ranking of metals is the calculation's, and may not hold in real contacts. The 25 electron barriers that were calculated at 0.6 eV or less, with 1.5 eV or more for holes, were 0.5 eV too low on average. About a fifth of the library was added after this comparison: most of its magnets, ordered alloys and semimetals, every crystal of over 24 atoms, and those with Pr, Nd or a noble gas. Eleven electron barriers with those metals, seven of them Cr's, were then 0.77 eV off, or 0.43 without Cr on BN, which was 2.2 eV too low. Three more were stopped unfinished.", "properties": {"electron barrier": {"bar": "missed, with an error in a change of substrate of 0.63 eV, against a bar of 0.40 and 1.31 for predicting no change", "least_change_taken_as_resolved": "0.65 eV"}, "hole barrier": {"bar": "missed, with an error in a change of substrate of 0.80 eV, against a bar of 0.40 and 1.71 for predicting no change", "least_change_taken_as_resolved": "0.8 eV"}}, "failed": {"a barrier's change between two metals on one substrate": "an error of 0.44 eV, against a bar of 0.40 and 0.38 for predicting no change", "work of separation": "an error in a change of 1.04 J/m², against a bar of 0.45 and 0.54 for predicting no change"}}, "known_limit": "Against measurements of liquid metals on crystals with a gap, this method's works of separation did worse than predicting no change. They are those of ideal, clean faces, and can be many times the measured ones, above all on diamond, SiC and nitrides. Where our DFT code holds a lanthanide's 4f shell in the core, it uses pslibrary's PAW files with an added f projector. That projector was set by agreement with VASP, so a repeat in VASP isn't wholly independent. Our DFT code often warns that a k-mesh, which is shifted off Γ, lacks the crystal's symmetry. For 107 bulk crystals with that warning, the HSE06 gaps were within 0.1 eV of VASP's. Its effect on the slabs is untested.", "warnings": ["The 4f electrons of Tm are held in the core, as for a trivalent atom, by pslibrary's PAW files with an added f projector that was set by agreement with VASP.", "Nothing tests how far the two crystals would react in time, or whether this interface could be grown. Other faces, endings or oxygen contents can give very different values."], "caution": "Some of these results are doubtful; see the notes after them.", "substrate": {"formula": "CdS", "space_group": "F-43m", "lattice_lengths_A": [5.862, 5.862, 5.862], "face": "(110)", "cells_in_the_ending": 1, "outer_planes_before_relaxing": "CdS, CdS at 2.1 Å", "on_the_relaxed_bare_face": "each element's outermost atom lies at a depth of 0.0 Å for S and 0.7 Å for Cd", "hse06_gap_eV": 2.11, "r2scan_rvv10_gap_without_spin_orbit_coupling_eV": 1.5, "spin_orbit_coupling_included": true, "bare_ionisation_energy_eV": 6.69, "bare_electron_affinity_eV": 4.58}, "film": {"formula": "TmAu", "space_group": "Pm-3m", "lattice_lengths_A": [3.51, 3.51, 3.51], "face": "(110)", "cells_in_the_ending": 1, "outer_planes_before_relaxing": "TmAu, TmAu at 2.5 Å", "on_the_relaxed_bare_face": "each element's outermost atom lies at a depth of 0.0 Å for Tm and 0.2 Å for Au", "note": "The lattice lengths are the unstrained crystal's, and the bare levels the strained film's.", "bare_work_function_eV": 3.49}, "fit": "4 cells of TmAu(110) on 3 of CdS(110), with [001] along [1-1-2], in 72.9 Å² and 106 atoms; the film is strained by +2.3% and +2.3% in the plane and −2.2% along its normal", "values": {"electron_barrier_eV": -0.07, "hole_barrier_eV": 2.18, "work_of_separation_J_per_m2": 1.62, "shortest_distance_across_A": 2.62, "interface_dipole_eV": -1.02}, "standard_errors": {"electron_barrier_eV": 0.2, "hole_barrier_eV": 0.2, "interface_dipole_eV": 0.2}, "definitions": {"electron_barrier_eV": "The substrate's conduction edge less the Fermi level.", "hole_barrier_eV": "The Fermi level less the substrate's valence edge.", "work_of_separation_J_per_m2": "The energy to part the interface into two relaxed slabs, with the film still strained.", "shortest_distance_across_A": "The shortest distance between an atom of the substrate and one of the film.", "interface_dipole_eV": "How far joining raises the film's levels against the substrate's, from where a common vacuum level puts them.", "standard_errors": "Rough allowances for tied endings, a field in a slab, charge in r²SCAN's bands or a semimetal's gap on the k-mesh. They aren't statistical, and leave out the method's own error."}, "search": ["the learned potential PET-MAD, with D3's dispersion, relaxed 32 placings, and has a work of separation of 1.68 J/m² for this one", "CdS ends, before relaxing and in one cell of its face, in CdS, CdS at 2.1 Å", "TmAu ends, before relaxing and in one cell of its face, in TmAu, TmAu at 2.5 Å", "the potential has no spin, and was given Y in place of Tm"], "other_endings": [], "bonding": "shortest distance across 2.62 Å (Tm–S, the film's atom first); contacts within 1.17 times their covalent radii and 0.7 Å of both atoms' shortest: Tm–S 8.2 per nm² at 2.62–2.84 Å, Au–Cd 5.5 per nm² at 2.68–3.01 Å, Tm–Cd 5.5 per nm² at 3.12–3.36 Å", "structure": {"cell_A": [[4.145, 5.862, 0.0], [-8.29, 5.862, 0.0], [0.0, 0.0, 48.0]], "symbols": "Cd S Cd S Cd S Cd S Cd S Cd S Cd S Cd S Cd S Cd S Cd S Cd S Cd S Cd S Cd S Cd S Cd S Cd S Cd S Cd S Cd S Cd S Cd S Cd S Cd S Cd S Cd S Cd S Cd S Cd S Cd S Cd S Cd S Tm Au Tm Au Tm Au Tm Au Tm Au Tm Au Tm Au Tm Au Tm Au Tm Au Tm Au Tm Au Tm Au Tm Au Tm Au Tm Au Tm Au Tm Au Tm Au Tm Au", "substrate_atoms": 66, "positions_from_the_learned_potential_A": [[-4.14, 6.3, 7.96], [-2.06, 7.45, 7.31], [-2.07, 8.83, 9.4], [-4.14, 10.28, 9.57], [-4.14, 5.91, 11.64], [-2.07, 7.37, 11.55], [-2.07, 8.79, 13.65], [-4.15, 10.26, 13.65], [-4.15, 5.86, 15.72], [-2.07, 7.33, 15.72], [-2.07, 8.79, 17.79], [-4.15, 10.26, 17.79], [-4.15, 5.86, 19.87], [-2.07, 7.33, 19.87], [-2.07, 8.79, 21.94], [-4.15, 10.26, 21.94], [-4.2, 5.87, 23.99], [-2.13, 7.31, 24.0], [-2.23, 8.78, 26.03], [-4.18, 10.38, 26.1], [-3.73, 4.02, 28.33], [-2.58, 7.58, 28.27], [0.01, 0.44, 7.96], [-6.21, 7.45, 7.31], [2.08, 2.96, 9.4], [0.01, 4.42, 9.57], [0.0, 0.05, 11.64], [-6.21, 7.37, 11.55], [2.07, 2.93, 13.65], [0.0, 4.4, 13.65], [0.0, 0.0, 15.72], [-6.22, 7.33, 15.72], [2.07, 2.93, 17.79], [0.0, 4.4, 17.79], [0.0, 0.0, 19.87], [-6.22, 7.33, 19.87], [2.07, 2.93, 21.94], [0.0, 4.4, 21.94], [-8.2, 5.88, 23.96], [-6.2, 7.42, 24.11], [2.06, 3.04, 26.18], [-0.03, 4.55, 26.1], [-4.12, 11.33, 28.42], [-6.37, 7.71, 28.42], [0.01, 6.3, 7.96], [-2.06, 1.59, 7.31], [-2.07, 2.96, 9.4], [-4.14, 4.42, 9.57], [0.0, 5.91, 11.64], [-2.07, 1.51, 11.55], [-2.07, 2.93, 13.65], [-4.15, 4.4, 13.65], [0.0, 5.86, 15.72], [-2.07, 1.47, 15.72], [-2.07, 2.93, 17.79], [-4.15, 4.4, 17.79], [0.0, 5.86, 19.87], [-2.07, 1.47, 19.87], [-2.07, 2.93, 21.94], [-4.15, 4.4, 21.94], [-0.04, 5.9, 23.95], [2.1, 7.24, 23.93], [-1.9, 2.88, 25.86], [-4.13, 4.15, 25.88], [-0.6, 5.76, 28.29], [-1.7, 1.87, 28.29], [-4.3, 6.36, 40.69], [-1.2, 6.36, 40.44], [-2.23, 4.89, 38.11], [-3.27, 7.82, 38.25], [-4.3, 6.35, 35.61], [-1.19, 6.35, 35.61], [-2.25, 4.9, 33.21], [-3.29, 7.76, 32.69], [-4.5, 6.61, 30.04], [-1.16, 6.17, 30.94], [-0.16, 3.43, 40.69], [-5.34, 9.29, 40.44], [-6.37, 7.82, 38.11], [0.88, 4.89, 38.25], [-0.15, 3.42, 35.61], [-5.34, 9.29, 35.61], [-6.32, 7.84, 33.07], [0.83, 4.77, 32.95], [0.12, 3.15, 30.02], [-5.22, 9.56, 30.8], [-2.23, 9.29, 40.69], [-3.27, 3.43, 40.44], [-0.16, 7.82, 38.11], [-5.34, 4.89, 38.25], [-2.23, 9.29, 35.61], [-3.26, 3.42, 35.61], [-0.16, 7.83, 33.17], [-5.34, 4.94, 32.93], [-2.07, 9.2, 30.38], [-3.3, 3.59, 30.95], [1.91, 6.36, 40.69], [-7.41, 6.36, 40.44], [-4.3, 10.75, 38.11], [-1.19, 1.96, 38.25], [1.92, 6.35, 35.61], [-7.41, 6.35, 35.61], [-4.31, 10.76, 33.19], [-1.05, 2.14, 32.73], [1.78, 6.45, 30.5], [-7.4, 6.14, 30.94]], "relaxed_positions_A": [[-4.14, 6.3, 7.96], [-2.06, 7.45, 7.31], [-2.07, 8.83, 9.4], [-4.14, 10.28, 9.57], [-4.14, 5.91, 11.64], [-2.07, 7.37, 11.55], [-2.07, 8.79, 13.65], [-4.15, 10.26, 13.65], [-4.15, 5.86, 15.72], [-2.07, 7.33, 15.72], [-2.07, 8.79, 17.79], [-4.15, 10.26, 17.79], [-4.15, 5.86, 19.87], [-2.07, 7.33, 19.87], [-2.07, 8.79, 21.94], [-4.15, 10.26, 21.94], [-4.21, 5.85, 24.03], [-2.14, 7.29, 23.99], [-2.25, 8.76, 26.04], [-4.19, 10.36, 26.08], [-3.71, 4.14, 28.32], [-2.62, 7.64, 28.29], [0.01, 0.44, 7.96], [-6.21, 7.45, 7.31], [2.08, 2.96, 9.4], [0.01, 4.42, 9.57], [0.0, 0.05, 11.64], [-6.21, 7.37, 11.55], [2.07, 2.93, 13.65], [0.0, 4.4, 13.65], [0.0, 0.0, 15.72], [-6.22, 7.33, 15.72], [2.07, 2.93, 17.79], [0.0, 4.4, 17.79], [0.0, 0.0, 19.87], [-6.22, 7.33, 19.87], [2.07, 2.93, 21.94], [0.0, 4.4, 21.94], [-8.21, 5.89, 23.98], [-6.21, 7.42, 24.12], [2.04, 2.99, 26.27], [-0.02, 4.54, 26.11], [-4.19, 11.25, 28.43], [-6.33, 7.85, 28.62], [0.01, 6.3, 7.96], [-2.06, 1.59, 7.31], [-2.07, 2.96, 9.4], [-4.14, 4.42, 9.57], [0.0, 5.91, 11.64], [-2.07, 1.51, 11.55], [-2.07, 2.93, 13.65], [-4.15, 4.4, 13.65], [0.0, 5.86, 15.72], [-2.07, 1.47, 15.72], [-2.07, 2.93, 17.79], [-4.15, 4.4, 17.79], [0.0, 5.86, 19.87], [-2.07, 1.47, 19.87], [-2.07, 2.93, 21.94], [-4.15, 4.4, 21.94], [-0.03, 5.89, 23.98], [2.1, 7.25, 23.92], [-1.88, 2.83, 25.93], [-4.14, 4.08, 25.85], [-0.7, 5.77, 28.29], [-1.63, 1.79, 28.31], [-4.29, 6.36, 40.44], [-1.18, 6.36, 40.18], [-2.21, 4.9, 37.86], [-3.25, 7.83, 37.99], [-4.28, 6.36, 35.35], [-1.17, 6.36, 35.35], [-2.21, 4.88, 33.06], [-3.29, 7.73, 32.63], [-4.43, 6.58, 30.12], [-1.07, 6.21, 30.93], [-0.14, 3.43, 40.44], [-5.32, 9.3, 40.18], [-6.36, 7.83, 37.86], [0.9, 4.89, 37.99], [-0.14, 3.43, 35.35], [-5.32, 9.29, 35.35], [-6.31, 7.85, 32.97], [0.87, 4.74, 32.91], [0.02, 3.23, 30.11], [-5.31, 9.6, 30.68], [-2.21, 9.29, 40.44], [-3.25, 3.43, 40.18], [-0.14, 7.83, 37.86], [-5.32, 4.89, 37.99], [-2.21, 9.29, 35.35], [-3.24, 3.43, 35.35], [-0.15, 7.83, 33.07], [-5.3, 5.0, 32.92], [-2.07, 9.19, 30.41], [-3.38, 3.57, 30.92], [1.93, 6.36, 40.44], [-7.4, 6.36, 40.18], [-4.28, 10.76, 37.86], [-1.18, 1.96, 37.99], [1.94, 6.36, 35.35], [-7.39, 6.36, 35.35], [-4.28, 10.75, 33.02], [-1.02, 2.1, 32.67], [1.77, 6.48, 30.53], [-7.29, 6.13, 30.85]], "largest_force_eV_per_A": 0.054}, "notes_on_the_results": {"warnings": ["The Fermi level has reached r²SCAN's own conduction band, whose carriers hold it back, so the barriers are less sure. The edges are read just behind the relaxed atoms.", "A negative barrier's size isn't reliable, since the edges were corrected after the charge had settled, and the k-mesh misses the band's extremum. It means that there is little or no barrier, and that the other is about the gap.", "The joined cell has rearranged, moving an atom of Cd in CdS by 1.8 Å, and another search could end elsewhere."]}, "run_times": ["structure search with the learned potential PET-MAD and D3 (106 atoms): 152 s on 16 vCPUs (AMD EPYC).", "r²SCAN+rVV10 potentials and edges of a bulk crystal in our DFT code (2 atoms): 13 s on 16 vCPUs (Intel Xeon).", "HSE06 band edges of a bulk crystal in our DFT code (2 atoms): 7 s on 16 vCPUs (Intel Xeon).", "r²SCAN+rVV10 relaxation of a slab in our DFT code, 3 runs (40 to 106 atoms): 29 to 429 s each on 16 vCPUs (AMD EPYC, Intel Xeon).", "r²SCAN+rVV10 single point of a slab in our DFT code, 3 runs (40 to 106 atoms): 89 to 461 s each on 16 vCPUs (AMD EPYC, Intel Xeon)."]}